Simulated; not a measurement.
{"material": "amorphous Si₅₁Y₃₅Al₁₄ oxide", "family": "silicate, aluminate and oxynitride glasses", "design": {"Al": 14, "Mg": 0, "Sr": 0, "La": 0, "Y": 35, "Sc": 0, "Ta": 0, "Ti": 0, "nitrogen": 0}, "nominal_atomic_percent": {"Si": 18.51, "Y": 12.7, "Al": 5.08, "O": 63.7}, "method": "One small cell of this glass, which a learned potential quenched from the melt. r²SCAN in the DFT code relaxed the atoms without spin, in a cell whose volume the potential had set, and HSE06 was run on the result. A gap lies between a cell's highest filled and lowest empty levels at Γ, so tail and defect states count. The formation energy is from the elements' crystals and O₂ and N₂ molecules, with no correction. The quench is many orders of magnitude faster than any real melt's, and the glass has no hydrogen or pores, so a deposited film may be denser or lighter. This composition may crystallise or unmix when it is really melted.", "check_against_measurements": "None of these values has been checked against measurements.", "atoms_in_the_cell": {"Al": 4, "O": 51, "Si": 15, "Y": 10}, "shows_crystalline_order": false, "formation_energy_ev_per_atom": -3.265, "r2scan_gap_ev": 4.977, "hse06_gap_ev": 6.069, "relaxation": {"converged": true, "steps": 7, "energy_change_ev": -0.102, "largest_force_left_ev_per_angstrom": 0.027}, "structure_from_the_learned_potential": {"cubic_cell_side_angstrom": 10.281, "positions_angstrom": {"Al": [[0.879, 2.717, 2.752], [0.213, 6.932, 9.449], [5.984, 7.101, 9.214], [3.322, 9.046, 2.81]], "O": [[2.604, 2.796, 2.306], [3.097, 7.637, 6.609], [6.642, 1.976, 6.129], [4.138, 4.28, 0.471], [0.191, 5.414, 8.57], [6.82, 0.038, 1.708], [0.282, 3.013, 9.629], [6.268, 8.803, 9.135], [8.032, 9.457, 7.199], [6.41, 2.303, 0.162], [7.742, 4.494, 7.105], [0.988, 0.249, 0.869], [2.48, 5.776, 3.703], [0.773, 1.049, 3.435], [0.719, 3.219, 7.065], [7.807, 3.312, 4.18], [0.916, 3.59, 4.306], [0.951, 5.691, 5.793], [3.87, 0.356, 2.216], [6.174, 6.558, 7.563], [1.82, 7.031, 10.251], [7.817, 5.918, 2.533], [9.558, 2.428, 1.816], [0.727, 4.374, 1.575], [6.155, 0.793, 8.316], [4.234, 6.874, 9.366], [7.622, 0.699, 3.959], [9.353, 6.822, 0.467], [5.475, 5.07, 5.705], [9.798, 7.006, 3.872], [7.786, 6.26, 5.242], [7.395, 8.32, 3.563], [3.081, 4.202, 5.816], [9.279, 1.948, 5.727], [3.596, 8.924, 4.542], [3.259, 1.658, 4.58], [2.813, 0.014, 6.812], [6.767, 6.251, 0.151], [3.693, 7.744, 1.604], [2.521, 4.251, 8.736], [5.157, 2.54, 3.143], [4.918, 3.73, 8.189], [1.547, 8.913, 2.892], [3.362, 9.341, 9.804], [5.336, 9.222, 6.604], [0.106, 9.294, 5.857], [10.164, 8.233, 8.355], [3.523, 1.875, 9.582], [0.083, 0.516, 7.879], [9.299, 9.633, 2.409], [8.452, 4.337, 0.516]], "Si": [[3.735, 9.098, 6.189], [0.555, 10.109, 2.342], [8.226, 6.917, 3.769], [9.691, 9.406, 7.343], [6.806, 5.631, 6.394], [9.886, 3.591, 0.722], [8.114, 5.94, 0.92], [3.258, 7.819, 0.002], [0.912, 4.001, 8.433], [3.85, 3.452, 9.424], [6.487, 9.622, 7.713], [3.689, 1.8, 3.007], [1.933, 4.781, 4.863], [7.77, 9.741, 2.869], [7.845, 1.905, 5.043]], "Y": [[2.698, 5.332, 1.589], [9.459, 4.28, 5.686], [1.122, 1.224, 5.759], [1.796, 0.514, 9.236], [7.179, 2.456, 2.12], [4.873, 2.993, 5.358], [6.893, 2.801, 8.405], [5.275, 0.382, 0.095], [3.873, 5.733, 7.29], [1.258, 7.708, 4.87]]}}, "structure_relaxed_by_dft": {"cubic_cell_side_angstrom": 10.281, "positions_angstrom": {"Al": [[0.885, 2.676, 2.757], [0.192, 6.962, 9.429], [5.977, 7.091, 9.202], [3.311, 9.029, 2.814]], "O": [[2.584, 2.725, 2.259], [3.11, 7.63, 6.615], [6.635, 1.966, 6.132], [4.141, 4.272, 0.523], [0.189, 5.423, 8.579], [6.837, 0.082, 1.732], [0.258, 3.025, 9.638], [6.278, 8.794, 9.125], [8.02, 9.493, 7.191], [6.405, 2.311, 0.153], [7.749, 4.503, 7.1], [0.98, 0.22, 0.874], [2.526, 5.734, 3.713], [0.757, 1.012, 3.447], [0.741, 3.238, 7.084], [7.761, 3.322, 4.197], [0.918, 3.581, 4.299], [0.993, 5.676, 5.792], [3.868, 0.316, 2.198], [6.157, 6.558, 7.544], [1.811, 7.073, 10.218], [7.803, 5.974, 2.524], [9.575, 2.442, 1.82], [0.747, 4.406, 1.565], [6.136, 0.791, 8.34], [4.229, 6.87, 9.366], [7.672, 0.734, 3.967], [9.335, 6.855, 0.453], [5.463, 5.06, 5.708], [9.78, 7.009, 3.897], [7.771, 6.257, 5.235], [7.375, 8.347, 3.585], [3.096, 4.144, 5.811], [9.278, 1.999, 5.753], [3.561, 8.929, 4.549], [3.262, 1.624, 4.553], [2.797, 10.276, 6.821], [6.756, 6.225, 0.137], [3.685, 7.749, 1.582], [2.521, 4.246, 8.789], [5.136, 2.504, 3.074], [4.943, 3.753, 8.254], [1.538, 8.882, 2.9], [3.383, 9.352, 9.768], [5.332, 9.232, 6.607], [0.089, 9.324, 5.835], [10.144, 8.228, 8.298], [3.542, 1.873, 9.614], [0.09, 0.52, 7.879], [9.294, 9.594, 2.407], [8.459, 4.349, 0.549]], "Si": [[3.736, 9.095, 6.193], [0.55, 10.075, 2.348], [8.213, 6.947, 3.778], [9.683, 9.434, 7.325], [6.801, 5.622, 6.387], [9.9, 3.614, 0.742], [8.109, 5.959, 0.917], [3.253, 7.837, 10.258], [0.92, 4.011, 8.461], [3.868, 3.451, 9.473], [6.477, 9.63, 7.711], [3.669, 1.753, 2.98], [1.955, 4.751, 4.861], [7.777, 9.763, 2.9], [7.849, 1.93, 5.062]], "Y": [[2.701, 5.374, 1.581], [9.476, 4.296, 5.698], [1.134, 1.217, 5.768], [1.805, 0.514, 9.242], [7.19, 2.441, 2.116], [4.908, 2.978, 5.259], [6.904, 2.794, 8.39], [5.295, 0.385, 0.097], [3.879, 5.71, 7.266], [1.254, 7.707, 4.892]]}}, "run_times": ["a learned potential's quench at 7 K/ps in LAMMPS, 4 melts to a run, 4 runs (397 to 402 atoms): 2,849 to 4,472 s each on 4 vCPUs (AMD EPYC, Intel Xeon).", "a learned potential's quench of 6 small cells in LAMMPS (80 atoms): 160 s on 4 vCPUs (Intel Xeon).", "r²SCAN relaxation, 6 runs (77 to 80 atoms): 23 to 63 s each on 16 vCPUs (AMD EPYC, Intel Xeon).", "r²SCAN single point, 6 runs (77 to 80 atoms): 6 to 10 s each on 16 vCPUs (AMD EPYC, Intel Xeon).", "HSE06 single point, 6 runs (77 to 80 atoms): 12 to 24 s each on 16 vCPUs (AMD EPYC, Intel Xeon)."]}